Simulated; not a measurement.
{"step": "Al(CH3CH(CH2)CH3)Cl* → AlCl* + CH3CH(CH2)CH3*", "abbreviations": {"CH3CH(CH2)CH3": "isobutyl, C4H9"}, "face": "η₂-CuAl(001)", "method": "r²SCAN+rVV10 single points in two plane-wave PAW programs, our DFT code and VASP 6.6.1 (at 600 eV, mostly on its GW or hard potentials, with real-space projectors and from a rough start in RPBE), on a saddle and the minima on its two sides, as rev-vdW-DF2 made them from a learned potential's path. They share the slab of 115 atoms, the k-mesh and the smearing. Both values are without spin, so that they can be compared. rev-vdW-DF2 found no moment at the saddle, though r²SCAN may have a lower, magnetic state. The minima needn't be the lowest states of the reactants and products, and a star marks what is adsorbed. This tests the programs, and says nothing of the functional's own error.", "bonded": {"before": "Al to 3 Al and 1 Cu; Cl to 1 Al", "top": "Al to 2 Al; C to 1 Al", "after": "Al to 3 Al and 2 Cu; C to 1 Al; Cl to 1 Al"}, "top_above_the_minimum_before_it_eV": {"our DFT code": 0.612, "VASP": 0.604, "difference": "0.008 eV, 1.3% of their mean size"}, "top_above_the_minimum_after_it_eV": {"our DFT code": 0.582, "VASP": 0.578, "difference": "0.004 eV, 0.7% of their mean size"}, "run_times": ["r²SCAN+rVV10 single point on a slab in our DFT code, with a search for lower electronic states, 3 runs (130 atoms): 200 to 505 s each on 16 vCPUs (AMD EPYC, Intel Xeon)."]}